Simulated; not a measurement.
{"material": "Pmc2₁ AlGaN₂(010) [wurtzite (10-10)] on P4/nmm LaCuOSe(101)", "family": "junctions of semiconductors and insulators", "design": {"substrate": "LaCuOSe", "film": "AlGaN2", "fit": 1}, "method": "One abrupt interface between two stoichiometric slabs in vacuum, at 0 K, with the film strained to the substrate. Indices are on the axes of each space group's standard setting. Each crystal was relaxed beforehand in r²SCAN+rVV10 in VASP. The learned potential PET-MAD ranked its faces and endings, and with D3 chose the arrangement, and but for magnetic metals and some other magnets set the film's thinning and inner displacements and each slab's far face, which DFT holds as they are. r²SCAN+rVV10 in our DFT code (PAW, 480 eV, dipole correction) relaxed up to 6 Å on each side of the interface, and the same atoms of each slab alone, for up to three pairs of endings. The values are those of the pair with the highest work of separation less the cost of its two cuts, which is the potential's less what the bare slabs gain in DFT. Band edges are those of the unstrained bulk crystals in HSE06, plus any spin–orbit shift from r²SCAN in VASP, lined up by the atoms' potentials in each slab's middle, and followed to the interface along any field there.", "check_against_measurements": {"summary": "The valence offsets were compared with published measurements on 103 pairs, whatever face was measured, and the conduction offsets on 40, many of them derived from measured gaps. They were 0.91 and 0.93 eV off (root mean square). Half of the valence offsets were within 0.38 eV, but 19 missed by over 1 eV, and the worst by 3.9 eV. Sorted afterwards, those with a face that is said to be made neutral by a partly filled plane, or with a warning of a field, did no better than predicting no change, and those with a gap of over 6 eV were about 1.2 eV off. The work and the dipole are unchecked. About a fifth of the library was added after this comparison: most of its magnets, ordered alloys and semimetals, every crystal of over 24 atoms, and those with Pr, Nd or a noble gas.", "properties": {"valence offset": {"bar": "missed, with a mean error in a change of 0.92 eV, against a bar of 0.35 and 1.76 for predicting no change", "least_change_taken_as_resolved": "0.95 eV"}, "conduction offset": {"bar": "missed, with a mean error in a change of 0.70 eV, against a bar of 0.35 and 1.42 for predicting no change", "least_change_taken_as_resolved": "0.95 eV"}}}, "warnings": ["Under this face, AlGaN₂'s ordered cell has planes with unlike shares of Ga and Al, where a random alloy's are alike. So its bare levels and the values belong to this ordering and ending, and needn't be the alloy's.", "AlGaN₂ is a small ordered cell, which stands for a crystal whose mixed atoms are usually disordered. Its gap and band edges may differ from a random one's by a few tenths of an eV.", "Nothing tests how far the two crystals would react in time, or whether this interface could be grown. Other faces, endings or oxygen contents can give very different values."], "caution": "Some of these results are doubtful; see the notes after them.", "substrate": {"formula": "LaCuOSe", "space_group": "P4/nmm", "lattice_lengths_A": [4.043, 4.043, 8.748], "face": "(101)", "cells_in_the_ending": 1, "outer_planes_before_relaxing": "La, CuO at 0.5 Å, Se at 1.1 Å, Se at 1.7 Å", "on_the_relaxed_bare_face": "each element's outermost atom lies at a depth of 0.0 Å for La, 0.2 Å for O, 0.8 Å for Se and 1.0 Å for Cu", "hse06_gap_eV": 2.62, "r2scan_rvv10_gap_without_spin_orbit_coupling_eV": 1.82, "spin_orbit_coupling_included": true, "bare_ionisation_energy_eV": 3.29, "bare_electron_affinity_eV": 0.67}, "film": {"formula": "AlGaN2", "space_group": "Pmc2_1", "lattice_lengths_A": [3.141, 5.435, 5.088], "face": "(010)", "cells_in_the_ending": 1, "outer_planes_before_relaxing": "GaN, AlN at 0.9 Å, AlN at 2.7 Å", "on_the_relaxed_bare_face": "each element's outermost atom lies at a depth of 0.0 Å for N, 0.2 Å for Ga and 0.8 Å for Al", "note": "The lattice lengths are the unstrained crystal's, and the bare levels the strained film's.", "hse06_gap_eV": 4.39, "r2scan_rvv10_gap_without_spin_orbit_coupling_eV": 3.55, "spin_orbit_coupling_included": true, "bare_ionisation_energy_eV": 6.83, "bare_electron_affinity_eV": 2.44}, "fit": "5 cells of AlGaN₂(010) on 2 of LaCuOSe(101), with [201] along [010], in 77.9 Å² and 240 atoms; the film is strained by +0.1% and −2.6% in the plane and +0.9% along its normal", "values": {"valence_offset_eV": -1.81, "conduction_offset_eV": -0.04, "work_of_separation_J_per_m2": 1.02, "shortest_distance_across_A": 1.86, "interface_dipole_eV": 1.73, "alignment": "between types I and II, as the two conduction edges are nearly level"}, "standard_errors": {"work_of_separation_J_per_m2": 0.01, "valence_offset_eV": 0.2, "conduction_offset_eV": 0.2, "interface_dipole_eV": 0.69, "shortest_distance_across_A": 0.04}, "definitions": {"valence_offset_eV": "The film's valence edge less the substrate's.", "conduction_offset_eV": "The film's conduction edge less the substrate's.", "work_of_separation_J_per_m2": "The energy to part the interface into two relaxed slabs, with the film still strained.", "shortest_distance_across_A": "The shortest distance between an atom of the substrate and one of the film.", "interface_dipole_eV": "How far joining raises the film's levels against the substrate's, from where a common vacuum level puts them.", "standard_errors": "Rough allowances for tied endings, a field in a slab, charge in r²SCAN's bands or a semimetal's gap on the k-mesh. They aren't statistical, and leave out the method's own error."}, "search": ["the learned potential PET-MAD, with D3's dispersion, relaxed 32 placings of 2 pairs of endings, and has a work of separation of 1.09 J/m² for this one", "LaCuOSe ends, before relaxing and in one cell of its face, in La, CuO at 0.5 Å, Se at 1.1 Å, Se at 1.7 Å", "AlGaN₂ ends, before relaxing and in one cell of its face, in GaN, AlN at 0.9 Å, AlN at 2.7 Å", "AlGaN₂'s indices are on its ordered cell's axes, and its (010) is the (10-10) face of its parent wurtzite"], "other_endings": ["in the same DFT with LaCuOSe ending in Se, CuO at 0.6 Å, La at 1.1 Å, La at 1.9 Å, which ranks 0.02 J/m² behind: valence offset −1.42 eV, conduction offset +0.35 eV, dipole +0.35 eV and work of separation 0.99 J/m², with a bare ionisation energy of 5.06 eV for LaCuOSe and Ga–O nearest across (its joined cell's furthest atom, of Se, moved 1.59 Å; less sure, for a rearranged joined cell and the start of a reaction or of mixing)", "another pair of endings ties with the first, in this ranking or in the potential's alone, so its values could have come first"], "bonding": "shortest distance across 1.86 Å (Ga–O, the film's atom first); contacts within 1.17 times their covalent radii and 0.7 Å of both atoms' shortest: Ga–O 1.3 per nm² at 1.86 Å, N–Cu 1.3 per nm² at 1.97 Å, N–La 5.1 per nm² at 2.55–3.11 Å, Ga–Se 1.3 per nm² at 2.57 Å, Ga–Cu 1.3 per nm² at 2.60 Å, Al–La 2.6 per nm² at 3.19 Å", "structure": {"cell_A": [[-8.085, 0.0, 0.0], [-4.043, -9.637, 0.0], [0.0, 0.0, 53.76]], "symbols": "La Cu O Se Se Cu O La La Cu O Se Se Cu O La La Cu O Se Se Cu O La La Cu O Se Se Cu O La La Cu O Se Se Cu O La La Cu O Se Se Cu O La La Cu O Se Se Cu O La La Cu O Se Se Cu O La La Cu O Se Se Cu O La La Cu O Se Se Cu O La Ga N Al N N Al N Ga Ga N Al N N Al N Ga Ga N Al N N Al N Ga Ga N Al N N Al N Ga Ga N Al N N Al N Ga Ga N Al N N Al N Ga Ga N Al N N Al N Ga Ga N Al N N Al N Ga Ga N Al N N Al N Ga Ga N Al N N Al N Ga Ga N Al N N Al N Ga Ga N Al N N Al N Ga Ga N Al N N Al N Ga Ga N Al N N Al N Ga Ga N Al N N Al N Ga Ga N Al N N Al N Ga Ga N Al N N Al N Ga Ga N Al N N Al N Ga Ga N Al N N Al N Ga Ga N Al N N Al N Ga", "substrate_atoms": 80, "positions_from_the_learned_potential_A": [[-8.08, -0.75, 7.19], [-8.08, -6.77, 8.12], [-6.06, -1.72, 7.44], [-6.06, -8.01, 7.93], [-8.08, -4.46, 8.68], [-6.06, -5.73, 9.43], [-8.08, -1.09, 9.36], [-6.06, -2.27, 9.82], [-8.09, -8.77, 10.72], [-8.08, -5.05, 11.11], [-6.06, -0.27, 11.18], [-6.06, -6.41, 11.8], [-8.09, -2.9, 12.4], [-6.06, -4.24, 13.02], [-8.09, -9.06, 13.02], [-6.06, -0.54, 13.54], [-8.09, -7.09, 14.33], [-8.09, -3.39, 14.85], [-6.06, -8.21, 14.85], [-6.06, -4.73, 15.47], [-8.09, -1.21, 16.07], [-6.06, -2.54, 16.69], [-8.09, -7.36, 16.69], [-6.06, -8.48, 17.21], [-8.09, -5.39, 18.0], [-8.09, -1.7, 18.52], [-6.06, -6.51, 18.52], [-6.06, -3.03, 19.14], [-8.07, -9.2, 19.84], [-6.04, -0.88, 20.5], [-8.07, -5.69, 20.38], [-6.04, -6.74, 20.91], [-8.16, -3.61, 21.6], [-3.88, -0.16, 22.38], [-5.98, -4.72, 22.15], [-5.97, -1.5, 22.9], [-7.92, -7.94, 24.07], [-4.86, -9.33, 24.62], [-8.26, -3.99, 23.8], [-6.2, -4.36, 24.48], [-4.04, -0.75, 7.19], [-4.04, -6.77, 8.12], [-2.02, -1.72, 7.44], [-10.1, -8.01, 7.93], [-4.04, -4.46, 8.68], [-10.1, -5.73, 9.43], [-4.04, -1.09, 9.36], [-2.02, -2.27, 9.82], [-4.04, -8.77, 10.72], [-4.03, -5.05, 11.11], [-2.02, -0.27, 11.18], [-10.1, -6.41, 11.8], [-4.04, -2.9, 12.4], [-2.02, -4.24, 13.02], [-4.04, -9.06, 13.02], [-2.02, -0.54, 13.54], [-4.04, -7.09, 14.33], [-4.04, -3.39, 14.85], [-10.11, -8.21, 14.85], [-2.02, -4.73, 15.47], [-4.04, -1.21, 16.07], [-2.02, -2.54, 16.69], [-4.04, -7.36, 16.69], [-10.11, -8.48, 17.21], [-4.04, -5.39, 18.0], [-4.04, -1.7, 18.52], [-10.11, -6.51, 18.52], [-2.02, -3.03, 19.14], [-4.02, -9.2, 19.72], [-1.99, -0.84, 20.58], [-4.05, -5.64, 20.3], [-10.13, -6.82, 20.82], [-3.96, -3.67, 21.61], [-8.05, -0.14, 22.15], [-2.09, -4.87, 22.08], [-1.92, -1.4, 22.98], [-3.98, -7.52, 23.23], [-10.07, -8.79, 23.46], [-3.82, -4.56, 24.73], [-9.87, -5.51, 24.39], [-5.82, -2.54, 46.34], [-6.99, -1.18, 46.57], [-10.16, -9.43, 45.77], [-11.38, -8.0, 45.65], [-5.73, -0.28, 43.93], [-4.52, -1.71, 43.84], [-4.55, -8.91, 42.99], [-7.33, -0.76, 42.98], [-5.72, -2.68, 41.13], [-6.98, -1.2, 41.11], [-10.18, -9.42, 40.21], [-11.39, -7.98, 40.17], [-5.73, -0.27, 38.45], [-4.52, -1.71, 38.4], [-4.56, -8.9, 37.51], [-7.34, -0.75, 37.48], [-5.72, -2.68, 35.65], [-6.98, -1.2, 35.62], [-10.18, -9.42, 34.73], [-11.39, -7.98, 34.68], [-5.73, -0.27, 32.96], [-4.52, -1.71, 32.91], [-4.56, -8.9, 32.02], [-7.34, -0.75, 31.99], [-5.71, -2.67, 30.17], [-6.97, -1.18, 30.12], [-10.16, -9.4, 29.23], [-11.4, -7.99, 29.16], [-5.71, -0.23, 27.38], [-4.55, -1.72, 27.34], [-4.59, -8.91, 26.51], [-7.41, -0.66, 26.71], [-5.02, -8.32, 46.34], [-6.18, -6.97, 46.57], [-5.31, -5.57, 45.77], [-6.52, -4.15, 45.65], [-4.92, -6.06, 43.93], [-3.71, -7.49, 43.84], [-7.79, -5.06, 42.99], [-6.52, -6.54, 42.98], [-4.91, -8.46, 41.13], [-6.18, -6.98, 41.11], [-5.33, -5.57, 40.21], [-6.54, -4.13, 40.17], [-4.92, -6.05, 38.45], [-3.71, -7.49, 38.4], [-7.79, -5.05, 37.51], [-6.53, -6.53, 37.48], [-4.91, -8.46, 35.65], [-6.18, -6.98, 35.62], [-5.33, -5.57, 34.73], [-6.54, -4.13, 34.68], [-4.92, -6.05, 32.96], [-3.71, -7.49, 32.91], [-7.79, -5.05, 32.02], [-6.53, -6.53, 31.99], [-4.9, -8.47, 30.16], [-6.17, -6.98, 30.13], [-5.3, -5.56, 29.28], [-6.54, -4.15, 29.24], [-4.88, -6.04, 27.45], [-3.67, -7.48, 27.33], [-7.78, -5.07, 26.56], [-6.61, -6.48, 26.88], [-8.25, -4.47, 46.34], [-1.33, -3.11, 46.57], [-8.55, -1.72, 45.77], [-1.67, -0.29, 45.65], [-8.15, -2.21, 43.93], [-6.94, -3.63, 43.84], [-2.93, -1.2, 42.99], [-1.67, -2.69, 42.98], [-8.15, -4.61, 41.13], [-1.33, -3.12, 41.11], [-8.56, -1.71, 40.21], [-1.69, -0.27, 40.17], [-8.16, -2.2, 38.45], [-6.94, -3.64, 38.4], [-2.94, -1.2, 37.51], [-1.68, -2.68, 37.48], [-8.15, -4.61, 35.65], [-1.33, -3.12, 35.62], [-8.56, -1.71, 34.73], [-1.69, -0.27, 34.68], [-8.16, -2.2, 32.96], [-6.94, -3.64, 32.91], [-2.94, -1.2, 32.02], [-1.68, -2.68, 31.99], [-8.15, -4.61, 30.19], [-1.32, -3.12, 30.14], [-8.56, -1.69, 29.3], [-1.69, -0.27, 29.2], [-8.15, -2.21, 27.48], [-6.95, -3.65, 27.49], [-2.97, -1.19, 26.56], [-1.79, -2.52, 26.8], [-3.4, -0.61, 46.34], [-8.61, -8.89, 46.57], [-7.74, -7.5, 45.77], [-8.95, -6.07, 45.65], [-7.34, -7.99, 43.93], [-6.14, -9.42, 43.84], [-10.21, -6.98, 42.99], [-8.95, -8.47, 42.98], [-3.3, -0.75, 41.13], [-8.6, -8.91, 41.11], [-7.75, -7.5, 40.21], [-8.96, -6.06, 40.17], [-7.35, -7.98, 38.45], [-6.13, -9.42, 38.4], [-10.22, -6.98, 37.51], [-8.96, -8.46, 37.48], [-3.3, -0.75, 35.65], [-8.6, -8.91, 35.62], [-7.75, -7.5, 34.73], [-8.96, -6.06, 34.68], [-7.35, -7.98, 32.96], [-6.13, -9.42, 32.91], [-10.22, -6.98, 32.02], [-8.96, -8.46, 31.99], [-3.3, -0.77, 30.16], [-8.61, -8.93, 30.14], [-7.76, -7.52, 29.31], [-8.95, -6.07, 29.25], [-7.37, -8.03, 27.52], [-6.16, -9.44, 27.39], [-10.19, -6.92, 26.54], [-8.96, -8.35, 26.46], [-10.68, -6.4, 46.34], [-3.75, -5.04, 46.57], [-2.89, -3.65, 45.77], [-4.1, -2.22, 45.65], [-2.49, -4.13, 43.93], [-9.37, -5.56, 43.84], [-5.36, -3.13, 42.99], [-4.09, -4.62, 42.98], [-10.57, -6.53, 41.13], [-3.75, -5.05, 41.11], [-2.9, -3.64, 40.21], [-4.11, -2.2, 40.17], [-2.5, -4.13, 38.45], [-9.37, -5.57, 38.4], [-5.37, -3.12, 37.51], [-4.11, -4.61, 37.48], [-10.57, -6.53, 35.65], [-3.75, -5.05, 35.62], [-2.9, -3.64, 34.73], [-4.11, -2.2, 34.68], [-2.5, -4.13, 32.96], [-9.37, -5.57, 32.91], [-5.37, -3.12, 32.02], [-4.11, -4.61, 31.99], [-10.58, -6.55, 30.17], [-3.74, -5.05, 30.14], [-2.91, -3.63, 29.28], [-4.13, -2.2, 29.18], [-2.44, -4.14, 27.49], [-9.33, -5.6, 27.5], [-5.46, -3.13, 26.58], [-4.1, -4.47, 26.58]], "relaxed_positions_A": [[-8.08, -0.75, 7.19], [-8.08, -6.77, 8.12], [-6.06, -1.72, 7.44], [-6.06, -8.01, 7.93], [-8.08, -4.46, 8.68], [-6.06, -5.73, 9.43], [-8.08, -1.09, 9.36], [-6.06, -2.27, 9.82], [-8.09, -8.77, 10.72], [-8.08, -5.05, 11.11], [-6.06, -0.27, 11.18], [-6.06, -6.41, 11.8], [-8.09, -2.9, 12.4], [-6.06, -4.24, 13.02], [-8.09, -9.06, 13.02], [-6.06, -0.54, 13.54], [-8.09, -7.09, 14.33], [-8.09, -3.39, 14.85], [-6.06, -8.21, 14.85], [-6.06, -4.73, 15.47], [-8.09, -1.21, 16.07], [-6.06, -2.54, 16.69], [-8.09, -7.36, 16.69], [-6.06, -8.48, 17.21], [-8.09, -5.39, 18.0], [-8.09, -1.7, 18.52], [-6.06, -6.51, 18.52], [-6.06, -3.03, 19.14], [-8.08, -9.2, 19.84], [-6.1, -0.88, 20.48], [-8.08, -5.71, 20.4], [-6.04, -6.75, 20.92], [-8.17, -3.64, 21.62], [-3.9, -0.15, 22.33], [-5.98, -4.72, 22.2], [-5.94, -1.51, 22.89], [-7.95, -7.99, 24.14], [-4.69, -9.4, 24.67], [-8.28, -3.99, 23.86], [-6.2, -4.2, 24.5], [-4.04, -0.75, 7.19], [-4.04, -6.77, 8.12], [-2.02, -1.72, 7.44], [-10.1, -8.01, 7.93], [-4.04, -4.46, 8.68], [-10.1, -5.73, 9.43], [-4.04, -1.09, 9.36], [-2.02, -2.27, 9.82], [-4.04, -8.77, 10.72], [-4.03, -5.05, 11.11], [-2.02, -0.27, 11.18], [-10.1, -6.41, 11.8], [-4.04, -2.9, 12.4], [-2.02, -4.24, 13.02], [-4.04, -9.06, 13.02], [-2.02, -0.54, 13.54], [-4.04, -7.09, 14.33], [-4.04, -3.39, 14.85], [-10.11, -8.21, 14.85], [-2.02, -4.73, 15.47], [-4.04, -1.21, 16.07], [-2.02, -2.54, 16.69], [-4.04, -7.36, 16.69], [-10.11, -8.48, 17.21], [-4.04, -5.39, 18.0], [-4.04, -1.7, 18.52], [-10.11, -6.51, 18.52], [-2.02, -3.03, 19.14], [-4.03, -9.2, 19.72], [-1.99, -0.79, 20.59], [-4.06, -5.65, 20.32], [-10.13, -6.84, 20.82], [-3.96, -3.68, 21.59], [-8.07, -0.15, 22.19], [-2.09, -4.89, 22.12], [-1.92, -1.38, 22.98], [-3.98, -7.52, 23.26], [-10.12, -8.88, 23.53], [-3.83, -4.59, 24.82], [-9.89, -5.53, 24.41], [-5.82, -2.53, 46.4], [-6.99, -1.17, 46.63], [-10.16, -9.42, 45.83], [-11.38, -7.99, 45.71], [-5.73, -0.27, 44.0], [-4.52, -1.69, 43.9], [-4.55, -8.9, 43.05], [-7.33, -0.75, 43.04], [-5.72, -2.67, 41.2], [-6.98, -1.18, 41.17], [-10.18, -9.41, 40.28], [-11.39, -7.97, 40.23], [-5.73, -0.26, 38.51], [-4.52, -1.7, 38.46], [-4.56, -8.89, 37.57], [-7.34, -0.74, 37.54], [-5.72, -2.67, 35.71], [-6.98, -1.18, 35.68], [-10.18, -9.41, 34.79], [-11.39, -7.97, 34.74], [-5.73, -0.26, 33.02], [-4.52, -1.7, 32.98], [-4.56, -8.89, 32.08], [-7.34, -0.74, 32.06], [-5.71, -2.66, 30.22], [-6.97, -1.17, 30.18], [-10.16, -9.4, 29.27], [-11.39, -7.98, 29.23], [-5.71, -0.23, 27.44], [-4.53, -1.71, 27.41], [-4.57, -8.92, 26.58], [-7.39, -0.69, 26.7], [-5.02, -8.31, 46.4], [-6.18, -6.95, 46.63], [-5.31, -5.56, 45.83], [-6.53, -4.13, 45.71], [-4.92, -6.05, 44.0], [-3.71, -7.48, 43.9], [-7.79, -5.04, 43.05], [-6.52, -6.53, 43.04], [-4.91, -8.45, 41.2], [-6.18, -6.97, 41.17], [-5.33, -5.56, 40.28], [-6.54, -4.12, 40.23], [-4.92, -6.04, 38.51], [-3.71, -7.48, 38.46], [-7.79, -5.04, 37.57], [-6.53, -6.52, 37.54], [-4.91, -8.45, 35.71], [-6.18, -6.97, 35.68], [-5.33, -5.56, 34.79], [-6.54, -4.12, 34.74], [-4.92, -6.04, 33.02], [-3.71, -7.48, 32.98], [-7.79, -5.04, 32.08], [-6.53, -6.52, 32.06], [-4.9, -8.45, 30.21], [-6.17, -6.97, 30.2], [-5.31, -5.56, 29.33], [-6.54, -4.14, 29.32], [-4.89, -6.06, 27.52], [-3.66, -7.49, 27.39], [-7.76, -5.06, 26.63], [-6.6, -6.5, 26.86], [-8.25, -4.46, 46.4], [-1.33, -3.1, 46.63], [-8.55, -1.71, 45.83], [-1.67, -0.28, 45.71], [-8.15, -2.19, 44.0], [-6.94, -3.62, 43.9], [-2.93, -1.19, 43.05], [-1.67, -2.68, 43.04], [-8.15, -4.59, 41.2], [-1.33, -3.11, 41.17], [-8.56, -1.7, 40.28], [-1.69, -0.26, 40.23], [-8.16, -2.19, 38.51], [-6.94, -3.63, 38.46], [-2.94, -1.18, 37.57], [-1.68, -2.67, 37.54], [-8.15, -4.59, 35.71], [-1.33, -3.11, 35.68], [-8.56, -1.7, 34.79], [-1.69, -0.26, 34.74], [-8.16, -2.19, 33.02], [-6.94, -3.63, 32.98], [-2.94, -1.18, 32.08], [-1.68, -2.67, 32.06], [-8.15, -4.6, 30.25], [-1.32, -3.11, 30.21], [-8.56, -1.68, 29.34], [-1.68, -0.26, 29.26], [-8.14, -2.21, 27.55], [-6.94, -3.65, 27.56], [-2.95, -1.2, 26.64], [-1.77, -2.54, 26.81], [-3.4, -0.6, 46.4], [-8.61, -8.88, 46.63], [-7.74, -7.49, 45.83], [-8.95, -6.06, 45.71], [-7.34, -7.98, 44.0], [-6.14, -9.4, 43.9], [-10.21, -6.97, 43.05], [-8.95, -8.46, 43.04], [-3.3, -0.74, 41.2], [-8.6, -8.89, 41.17], [-7.75, -7.48, 40.28], [-8.96, -6.04, 40.23], [-7.35, -7.97, 38.51], [-6.13, -9.41, 38.46], [-10.22, -6.97, 37.57], [-8.96, -8.45, 37.54], [-3.3, -0.74, 35.71], [-8.6, -8.89, 35.68], [-7.75, -7.48, 34.79], [-8.96, -6.04, 34.74], [-7.35, -7.97, 33.02], [-6.13, -9.41, 32.98], [-10.22, -6.97, 32.08], [-8.96, -8.45, 32.06], [-3.29, -0.75, 30.21], [-8.61, -8.91, 30.21], [-7.75, -7.51, 29.35], [-8.94, -6.07, 29.32], [-7.37, -8.03, 27.58], [-6.15, -9.44, 27.44], [-10.18, -6.92, 26.62], [-8.96, -8.36, 26.48], [-10.68, -6.38, 46.4], [-3.75, -5.03, 46.63], [-2.89, -3.63, 45.83], [-4.1, -2.21, 45.71], [-2.49, -4.12, 44.0], [-9.37, -5.55, 43.9], [-5.36, -3.12, 43.05], [-4.09, -4.61, 43.04], [-10.57, -6.52, 41.2], [-3.75, -5.04, 41.17], [-2.9, -3.63, 40.28], [-4.11, -2.19, 40.23], [-2.5, -4.11, 38.51], [-9.37, -5.55, 38.46], [-5.37, -3.11, 37.57], [-4.11, -4.59, 37.54], [-10.57, -6.52, 35.71], [-3.75, -5.04, 35.68], [-2.9, -3.63, 34.79], [-4.11, -2.19, 34.74], [-2.5, -4.11, 33.02], [-9.37, -5.55, 32.98], [-5.37, -3.11, 32.08], [-4.11, -4.59, 32.06], [-10.58, -6.54, 30.22], [-3.74, -5.04, 30.2], [-2.91, -3.61, 29.33], [-4.12, -2.19, 29.25], [-2.44, -4.14, 27.56], [-9.32, -5.59, 27.55], [-5.43, -3.13, 26.69], [-4.1, -4.49, 26.66]], "largest_force_eV_per_A": 0.058}, "notes_on_the_results": {"warnings": ["The joined cell has rearranged, moving an atom of Cu in LaCuOSe by 1.6 Å, and another search could end elsewhere."]}, "run_times": ["structure search with the learned potential PET-MAD and D3 (240 atoms): 749 s on 16 vCPUs (Intel Xeon).", "r²SCAN+rVV10 potentials and edges of a bulk crystal in our DFT code, 2 runs (8 atoms): 5 s each on 16 vCPUs (AMD EPYC).", "HSE06 band edges of a bulk crystal in our DFT code, 2 runs (8 atoms): 7 to 14 s each on 16 vCPUs (AMD EPYC, Intel Xeon).", "r²SCAN+rVV10 relaxation of a slab in our DFT code, 5 runs (80 to 240 atoms): 151 to 2,330 s each on 16 vCPUs (Intel Xeon).", "r²SCAN+rVV10 single point of a slab in our DFT code, 5 runs (80 to 240 atoms): 89 to 959 s each on 16 vCPUs (Intel Xeon)."]}